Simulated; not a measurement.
{"material": "F-43m AlSb(100) on P6₃cm GdInO₃(10-10)", "family": "junctions of semiconductors and insulators", "design": {"substrate": "GdInO3", "film": "AlSb", "fit": 1}, "method": "One abrupt interface between two stoichiometric slabs in vacuum, at 0 K, with the film strained to the substrate. Indices are on the axes of each space group's standard setting. Each crystal was relaxed beforehand in r²SCAN+rVV10 in VASP. The learned potential PET-MAD ranked its faces and endings, and with D3 chose the arrangement, and but for magnetic metals and some other magnets set the film's thinning and inner displacements and each slab's far face, which DFT holds as they are. r²SCAN+rVV10 in our DFT code (PAW, 480 eV, dipole correction) relaxed up to 6 Å on each side of the interface, and the same atoms of each slab alone, for up to three pairs of endings. The values are those of the pair with the highest work of separation less the cost of its two cuts, which is the potential's less what the bare slabs gain in DFT. Band edges are those of the unstrained bulk crystals in HSE06, plus any spin–orbit shift from r²SCAN in VASP, lined up by the atoms' potentials in each slab's middle, and followed to the interface along any field there.", "check_against_measurements": {"summary": "The valence offsets were compared with published measurements on 103 pairs, whatever face was measured, and the conduction offsets on 40, many of them derived from measured gaps. They were 0.91 and 0.93 eV off (root mean square). Half of the valence offsets were within 0.38 eV, but 19 missed by over 1 eV, and the worst by 3.9 eV. Sorted afterwards, those with a face that is said to be made neutral by a partly filled plane, or with a warning of a field, did no better than predicting no change, and those with a gap of over 6 eV were about 1.2 eV off. The work and the dipole are unchecked. About a fifth of the library was added after this comparison: most of its magnets, ordered alloys and semimetals, every crystal of over 24 atoms, and those with Pr, Nd or a noble gas.", "properties": {"valence offset": {"bar": "missed, with a mean error in a change of 0.92 eV, against a bar of 0.35 and 1.76 for predicting no change", "least_change_taken_as_resolved": "0.95 eV"}, "conduction offset": {"bar": "missed, with a mean error in a change of 0.70 eV, against a bar of 0.35 and 1.42 for predicting no change", "least_change_taken_as_resolved": "0.95 eV"}}}, "known_limit": "Where our DFT code holds a lanthanide's 4f shell in the core, it uses pslibrary's PAW files with an added f projector. That projector was set by agreement with VASP, so a repeat in VASP isn't wholly independent. Our DFT code often warns that a k-mesh, which is shifted off Γ, lacks the crystal's symmetry. For 107 bulk crystals with that warning, the HSE06 gaps were within 0.1 eV of VASP's. Its effect on the slabs is untested.", "warnings": ["The 4f electrons of Gd are held in the core, as for a trivalent atom, by pslibrary's PAW files with an added f projector that was set by agreement with VASP.", "Only those faces of GdInO₃ that have small cells were tried, so it may have one of lower energy.", "Nothing tests how far the two crystals would react in time, or whether this interface could be grown. Other faces, endings or oxygen contents can give very different values."], "caution": "Some of these results are doubtful; see the notes after them.", "substrate": {"formula": "GdInO3", "space_group": "P6_3cm", "lattice_lengths_A": [6.323, 6.323, 12.297], "face": "(10-10)", "cells_in_the_ending": 1, "outer_planes_before_relaxing": "Gd₂In₂O₄, O₂ at 0.3 Å, Gd₂In₂O₆ at 2.0 Å", "on_the_relaxed_bare_face": "each element's outermost atom lies at a depth of 0.0 Å for O, 0.2 Å for In and 0.3 Å for Gd", "hse06_gap_eV": 3.54, "r2scan_rvv10_gap_without_spin_orbit_coupling_eV": 2.57, "spin_orbit_coupling_included": true, "bare_ionisation_energy_eV": 6.39, "bare_electron_affinity_eV": 2.85}, "film": {"formula": "AlSb", "space_group": "F-43m", "lattice_lengths_A": [6.165, 6.165, 6.165], "face": "(100)", "cells_in_the_ending": 2, "outer_planes_before_relaxing": "Al, Sb₂ at 1.5 Å", "on_the_relaxed_bare_face": "each element's outermost atom lies at a depth of 0.0 Å for Sb and 0.3 Å for Al", "note": "The lattice lengths are the unstrained crystal's, and the bare levels the strained film's.", "hse06_gap_eV": 1.55, "r2scan_rvv10_gap_without_spin_orbit_coupling_eV": 1.45, "spin_orbit_coupling_included": true, "bare_ionisation_energy_eV": 5.23, "bare_electron_affinity_eV": 3.67}, "fit": "4 cells of AlSb(100) on 1 of GdInO₃(10-10), with [010] along [1-210], in 77.8 Å² and 184 atoms; the film is strained by +2.6% and −0.3% in the plane and −1.1% along its normal", "values": {"valence_offset_eV": 3.05, "conduction_offset_eV": 1.06, "work_of_separation_J_per_m2": 1.81, "shortest_distance_across_A": 1.75, "interface_dipole_eV": 1.88, "alignment": "staggered (type II), with the lower conduction edge in GdInO₃ and the higher valence edge in AlSb"}, "standard_errors": {"work_of_separation_J_per_m2": 0.01, "valence_offset_eV": 0.05, "conduction_offset_eV": 0.05, "interface_dipole_eV": 0.06, "shortest_distance_across_A": 0.02}, "definitions": {"valence_offset_eV": "The film's valence edge less the substrate's.", "conduction_offset_eV": "The film's conduction edge less the substrate's.", "work_of_separation_J_per_m2": "The energy to part the interface into two relaxed slabs, with the film still strained.", "shortest_distance_across_A": "The shortest distance between an atom of the substrate and one of the film.", "interface_dipole_eV": "How far joining raises the film's levels against the substrate's, from where a common vacuum level puts them.", "standard_errors": "Rough allowances for tied endings, a field in a slab, charge in r²SCAN's bands or a semimetal's gap on the k-mesh. They aren't statistical, and leave out the method's own error."}, "search": ["the learned potential PET-MAD, with D3's dispersion, relaxed 48 placings of 6 pairs of endings, and has a work of separation of 1.80 J/m² for this one", "GdInO₃ ends, before relaxing and in one cell of its face, in Gd₂In₂O₄, O₂ at 0.3 Å, Gd₂In₂O₆ at 2.0 Å", "AlSb(100) is made neutral by a partly filled outer plane, and ends, before relaxing and in 2 cells of its face, in Al, Sb₂ at 1.5 Å", "the potential has no spin, and was given Y in place of Gd"], "other_endings": ["in the same DFT with GdInO₃ ending in Gd₂In₂O₄, O₂ at 0.3 Å, Gd₂In₂O₄ at 1.9 Å, O₂ at 2.1 Å, which ranks 0.01 J/m² behind: valence offset +3.14 eV, conduction offset +1.16 eV, dipole +1.99 eV and work of separation 1.81 J/m², with a bare ionisation energy of 6.38 eV for GdInO₃ and Al–O nearest across (its joined cell's furthest atom, of Al, moved 0.95 Å; less sure, for states deep in a bare slab's gap and a rearranged bare slab)", "in the same DFT with GdInO₃ ending in Gd₂In₂O₆, Gd₂In₂O₄ at 1.8 Å, O₂ at 2.0 Å, which ranks 0.01 J/m² behind: valence offset +3.12 eV, conduction offset +1.13 eV, dipole +1.98 eV and work of separation 1.80 J/m², with a bare ionisation energy of 6.37 eV for GdInO₃ and Al–O nearest across (its joined cell's furthest atom, of Al, moved 0.93 Å; less sure, for states deep in a bare slab's gap and a rearranged bare slab)", "another pair of endings ties with the first, in this ranking or in the potential's alone, so its values could have come first"], "bonding": "shortest distance across 1.75 Å (Al–O, the film's atom first); contacts within 1.17 times their covalent radii and 0.7 Å of both atoms' shortest: Al–O 5.1 per nm² at 1.75–1.81 Å, Sb–In 2.6 per nm² at 2.75–2.96 Å, Sb–Gd 2.6 per nm² at 3.15–3.20 Å", "structure": {"cell_A": [[6.323, 0.0, 0.0], [0.0, 12.297, 0.0], [0.0, 0.0, 57.6]], "symbols": "O O Gd Gd In In O O O O Gd Gd In In O O O O O O O O Gd Gd O O In In O O O O In In Gd Gd O O O O Gd Gd In In O O O O O O O O Gd Gd In In O O O O O O In In Gd Gd O O O O Gd Gd In In O O O O O O O O Gd Gd O O In In O O O O In In Gd Gd O O O O Gd Gd In In O O O O O O O O Gd Gd O O In In O O Al Sb Sb Al Al Sb Sb Al Al Sb Sb Al Al Sb Sb Al Al Sb Sb Al Al Sb Sb Al Al Sb Sb Al Al Sb Sb Al Al Sb Sb Al Al Sb Sb Al Al Sb Sb Al Al Sb Sb Al Al Sb Sb Al Al Sb Sb Al Al Sb Sb Al Al Sb Sb Al", "substrate_atoms": 120, "positions_from_the_learned_potential_A": [[1.78, 0.85, 6.79], [4.55, 7.0, 6.79], [6.25, 5.62, 7.08], [0.07, 11.77, 7.08], [1.84, 2.87, 7.0], [4.49, 9.02, 7.0], [6.12, 3.33, 6.84], [0.21, 9.48, 6.84], [2.12, 4.88, 7.01], [4.21, 11.03, 7.0], [3.18, 0.01, 8.61], [3.15, 6.16, 8.61], [1.12, 8.97, 8.63], [5.21, 2.82, 8.63], [3.18, 8.58, 8.68], [3.14, 2.43, 8.68], [1.27, 11.11, 8.76], [5.05, 4.96, 8.76], [0.89, 6.87, 8.65], [5.44, 0.72, 8.65], [4.14, 11.08, 10.33], [2.18, 4.94, 10.32], [0.0, 11.87, 10.53], [6.32, 5.72, 10.53], [0.02, 9.3, 10.45], [6.31, 3.15, 10.45], [4.24, 8.98, 10.49], [2.09, 2.83, 10.49], [4.3, 6.9, 10.65], [2.02, 0.75, 10.65], [5.18, 0.76, 12.12], [1.15, 6.91, 12.12], [5.27, 2.84, 12.28], [1.05, 8.99, 12.28], [3.16, 5.71, 12.28], [3.16, 11.86, 12.28], [3.16, 3.18, 12.28], [3.16, 9.32, 12.28], [5.36, 4.93, 12.43], [0.97, 11.08, 12.43], [6.32, 0.02, 14.1], [6.32, 6.17, 14.1], [4.21, 8.99, 14.1], [2.11, 2.84, 14.1], [6.32, 8.61, 14.1], [6.32, 2.46, 14.1], [4.39, 11.08, 14.1], [1.93, 4.93, 14.1], [4.03, 6.91, 14.1], [2.29, 0.76, 14.1], [0.97, 11.08, 15.78], [5.36, 4.93, 15.78], [3.16, 11.86, 15.93], [3.16, 5.71, 15.93], [1.05, 8.99, 15.93], [5.27, 2.84, 15.93], [3.16, 9.32, 15.93], [3.16, 3.18, 15.93], [1.15, 6.91, 16.09], [5.18, 0.76, 16.09], [2.02, 0.76, 17.6], [4.31, 6.91, 17.6], [2.11, 2.84, 17.75], [4.22, 8.99, 17.75], [0.0, 5.71, 17.75], [0.0, 11.86, 17.75], [0.0, 3.18, 17.75], [0.0, 9.32, 17.75], [2.2, 4.93, 17.91], [4.13, 11.08, 17.91], [3.16, 0.02, 19.58], [3.16, 6.17, 19.58], [1.05, 8.99, 19.58], [5.27, 2.84, 19.58], [3.16, 8.61, 19.58], [3.16, 2.46, 19.58], [1.23, 11.08, 19.58], [5.09, 4.93, 19.58], [0.87, 6.91, 19.58], [5.45, 0.76, 19.58], [4.13, 11.08, 21.25], [2.2, 4.93, 21.25], [6.32, 11.86, 21.41], [6.32, 5.71, 21.41], [6.32, 9.32, 21.41], [6.32, 3.18, 21.41], [4.22, 8.99, 21.41], [2.11, 2.84, 21.41], [4.31, 6.91, 21.56], [2.02, 0.76, 21.56], [5.18, 0.78, 23.04], [1.1, 6.93, 23.06], [5.26, 2.86, 23.21], [1.05, 9.0, 23.28], [3.14, 5.73, 23.14], [3.18, 11.84, 23.14], [3.17, 3.2, 23.21], [3.17, 9.29, 23.23], [5.32, 4.97, 23.37], [0.98, 11.08, 23.38], [0.0, 0.08, 24.92], [6.29, 6.2, 24.93], [4.23, 8.98, 25.07], [2.12, 2.83, 25.01], [0.05, 8.58, 25.22], [0.01, 2.49, 25.04], [4.48, 11.09, 24.94], [1.84, 4.97, 24.94], [3.99, 6.88, 25.06], [2.31, 0.73, 24.92], [0.92, 11.7, 26.97], [5.35, 5.03, 26.66], [3.08, 11.82, 26.59], [3.1, 5.56, 26.63], [2.9, 9.58, 26.53], [3.32, 3.33, 26.6], [1.11, 8.8, 27.17], [5.31, 2.86, 26.92], [1.06, 6.62, 27.21], [5.06, 0.73, 26.8], [2.28, 2.05, 50.12], [0.54, 0.3, 50.81], [4.07, 9.89, 50.81], [5.46, 2.02, 49.24], [2.31, 11.25, 49.25], [3.86, 0.5, 47.67], [0.75, 9.68, 47.68], [2.31, 2.02, 46.15], [5.47, 11.24, 46.15], [0.73, 0.48, 44.62], [3.89, 9.7, 44.62], [5.47, 2.02, 43.1], [2.31, 11.24, 43.1], [3.89, 0.48, 41.57], [0.73, 9.7, 41.57], [2.31, 2.02, 40.05], [5.47, 11.24, 40.05], [0.73, 0.48, 38.53], [3.89, 9.7, 38.53], [5.47, 2.02, 37.0], [2.31, 11.24, 37.0], [3.89, 0.48, 35.48], [0.73, 9.7, 35.48], [2.31, 2.02, 33.96], [5.47, 11.24, 33.96], [0.71, 0.5, 32.45], [3.88, 9.69, 32.51], [5.49, 2.09, 30.9], [2.37, 11.25, 30.97], [3.71, 0.68, 29.53], [0.45, 9.95, 29.58], [5.96, 12.12, 28.08], [2.28, 8.2, 50.12], [0.54, 6.45, 50.81], [4.07, 3.75, 50.81], [5.46, 8.17, 49.24], [2.31, 5.11, 49.25], [3.86, 6.65, 47.67], [0.75, 3.53, 47.68], [2.31, 8.17, 46.15], [5.47, 5.09, 46.15], [0.73, 6.63, 44.62], [3.89, 3.55, 44.62], [5.47, 8.17, 43.1], [2.31, 5.09, 43.1], [3.89, 6.63, 41.57], [0.73, 3.55, 41.57], [2.31, 8.17, 40.05], [5.47, 5.09, 40.05], [0.73, 6.63, 38.53], [3.89, 3.55, 38.53], [5.47, 8.17, 37.0], [2.31, 5.09, 37.0], [3.89, 6.63, 35.48], [0.73, 3.55, 35.48], [2.31, 8.17, 33.96], [5.47, 5.09, 33.96], [0.81, 6.56, 32.38], [3.88, 3.58, 32.43], [5.47, 8.16, 31.03], [2.49, 5.14, 30.74], [3.98, 6.89, 29.3], [0.86, 3.33, 29.18], [6.14, 5.69, 28.12]], "relaxed_positions_A": [[1.78, 0.85, 6.79], [4.55, 7.0, 6.79], [6.25, 5.62, 7.08], [0.07, 11.77, 7.08], [1.84, 2.87, 7.0], [4.49, 9.02, 7.0], [6.12, 3.33, 6.84], [0.21, 9.48, 6.84], [2.12, 4.88, 7.01], [4.21, 11.03, 7.0], [3.18, 0.01, 8.61], [3.15, 6.16, 8.61], [1.12, 8.97, 8.63], [5.21, 2.82, 8.63], [3.18, 8.58, 8.68], [3.14, 2.43, 8.68], [1.27, 11.11, 8.76], [5.05, 4.96, 8.76], [0.89, 6.87, 8.65], [5.44, 0.72, 8.65], [4.14, 11.08, 10.33], [2.18, 4.94, 10.32], [0.0, 11.87, 10.53], [6.32, 5.72, 10.53], [0.02, 9.3, 10.45], [6.31, 3.15, 10.45], [4.24, 8.98, 10.49], [2.09, 2.83, 10.49], [4.3, 6.9, 10.65], [2.02, 0.75, 10.65], [5.18, 0.76, 12.12], [1.15, 6.91, 12.12], [5.27, 2.84, 12.28], [1.05, 8.99, 12.28], [3.16, 5.71, 12.28], [3.16, 11.86, 12.28], [3.16, 3.18, 12.28], [3.16, 9.32, 12.28], [5.36, 4.93, 12.43], [0.97, 11.08, 12.43], [6.32, 0.02, 14.1], [6.32, 6.17, 14.1], [4.21, 8.99, 14.1], [2.11, 2.84, 14.1], [6.32, 8.61, 14.1], [6.32, 2.46, 14.1], [4.39, 11.08, 14.1], [1.93, 4.93, 14.1], [4.03, 6.91, 14.1], [2.29, 0.76, 14.1], [0.97, 11.08, 15.78], [5.36, 4.93, 15.78], [3.16, 11.86, 15.93], [3.16, 5.71, 15.93], [1.05, 8.99, 15.93], [5.27, 2.84, 15.93], [3.16, 9.32, 15.93], [3.16, 3.18, 15.93], [1.15, 6.91, 16.09], [5.18, 0.76, 16.09], [2.02, 0.76, 17.6], [4.31, 6.91, 17.6], [2.11, 2.84, 17.75], [4.22, 8.99, 17.75], [0.0, 5.71, 17.75], [0.0, 11.86, 17.75], [0.0, 3.18, 17.75], [0.0, 9.32, 17.75], [2.2, 4.93, 17.91], [4.13, 11.08, 17.91], [3.16, 0.02, 19.58], [3.16, 6.17, 19.58], [1.05, 8.99, 19.58], [5.27, 2.84, 19.58], [3.16, 8.61, 19.58], [3.16, 2.46, 19.58], [1.23, 11.08, 19.58], [5.09, 4.93, 19.58], [0.87, 6.91, 19.58], [5.45, 0.76, 19.58], [4.13, 11.08, 21.25], [2.2, 4.93, 21.25], [6.32, 11.86, 21.41], [6.32, 5.71, 21.41], [6.32, 9.32, 21.41], [6.32, 3.18, 21.41], [4.22, 8.99, 21.41], [2.11, 2.84, 21.41], [4.31, 6.91, 21.56], [2.02, 0.76, 21.56], [5.18, 0.8, 23.04], [1.1, 6.95, 23.07], [5.25, 2.87, 23.25], [1.05, 9.0, 23.32], [3.13, 5.73, 23.19], [3.18, 11.82, 23.19], [3.15, 3.2, 23.22], [3.18, 9.29, 23.24], [5.33, 4.96, 23.38], [0.97, 11.07, 23.39], [0.0, 0.1, 24.98], [6.27, 6.21, 25.01], [4.22, 8.98, 25.11], [2.12, 2.82, 25.05], [0.04, 8.59, 25.25], [0.01, 2.5, 25.06], [4.47, 11.09, 24.98], [1.83, 4.96, 24.97], [3.96, 6.88, 25.1], [2.3, 0.73, 24.96], [0.89, 11.68, 27.05], [5.33, 5.04, 26.76], [3.07, 11.83, 26.68], [3.07, 5.54, 26.72], [2.86, 9.57, 26.53], [3.35, 3.3, 26.61], [1.1, 8.81, 27.25], [5.35, 2.87, 26.99], [1.02, 6.65, 27.26], [5.08, 0.75, 26.86], [2.33, 2.06, 50.2], [0.59, 0.32, 50.89], [4.12, 9.91, 50.89], [5.51, 2.03, 49.32], [2.36, 11.27, 49.33], [3.92, 0.52, 47.74], [0.81, 9.69, 47.76], [2.36, 2.03, 46.23], [5.53, 11.25, 46.23], [0.78, 0.49, 44.7], [3.95, 9.72, 44.7], [5.53, 2.03, 43.18], [2.36, 11.25, 43.18], [3.95, 0.49, 41.65], [0.78, 9.72, 41.65], [2.36, 2.03, 40.13], [5.53, 11.25, 40.13], [0.78, 0.49, 38.61], [3.95, 9.72, 38.61], [5.53, 2.03, 37.08], [2.36, 11.25, 37.08], [3.95, 0.49, 35.56], [0.78, 9.72, 35.56], [2.36, 2.03, 34.03], [5.53, 11.25, 34.03], [0.78, 0.49, 32.5], [3.95, 9.7, 32.6], [5.53, 2.09, 30.98], [2.46, 11.24, 31.04], [3.74, 0.71, 29.59], [0.48, 9.97, 29.67], [5.93, 12.11, 28.16], [2.33, 8.21, 50.2], [0.59, 6.47, 50.89], [4.12, 3.76, 50.89], [5.51, 8.18, 49.32], [2.36, 5.12, 49.33], [3.92, 6.66, 47.74], [0.81, 3.54, 47.76], [2.36, 8.18, 46.23], [5.53, 5.1, 46.23], [0.78, 6.64, 44.7], [3.95, 3.57, 44.7], [5.53, 8.18, 43.18], [2.36, 5.1, 43.18], [3.95, 6.64, 41.65], [0.78, 3.57, 41.65], [2.36, 8.18, 40.13], [5.53, 5.1, 40.13], [0.78, 6.64, 38.61], [3.95, 3.57, 38.61], [5.53, 8.18, 37.08], [2.36, 5.1, 37.08], [3.95, 6.64, 35.56], [0.78, 3.57, 35.56], [2.36, 8.18, 34.03], [5.53, 5.1, 34.03], [0.86, 6.56, 32.45], [3.94, 3.59, 32.5], [5.52, 8.17, 31.13], [2.56, 5.16, 30.81], [3.98, 6.98, 29.38], [0.8, 3.47, 29.27], [6.1, 5.74, 28.21]], "largest_force_eV_per_A": 0.029}, "notes_on_the_results": {"warnings": ["Alone, the slab of AlSb has states deep in its gap, as a face that isn't fully reconstructed does. Its bare levels, the dipole and the work may therefore be far from a real surface's, and so may the line-up where the crystals hardly bond.", "Alone, the slab of AlSb has rearranged, moving an atom of Al by 1.7 Å. Its bare levels are that slab's, and the work is measured against it."]}, "run_times": ["structure search with the learned potential PET-MAD and D3 (184 atoms): 594 s on 16 vCPUs (AMD EPYC).", "r²SCAN+rVV10 potentials and edges of a bulk crystal in our DFT code (30 atoms): 11 s on 16 vCPUs (AMD EPYC).", "HSE06 band edges of a bulk crystal in our DFT code (30 atoms): 59 s on 60 vCPUs (AMD EPYC).", "r²SCAN+rVV10 potentials and edges of a bulk crystal in our DFT code (2 atoms): 8 s on 16 vCPUs (AMD EPYC).", "HSE06 band edges of a bulk crystal in our DFT code (2 atoms): 15 s on 16 vCPUs (AMD EPYC).", "r²SCAN+rVV10 relaxation of a slab in our DFT code, 6 runs (120 to 184 atoms): 495 to 7,455 s each on 16 vCPUs (AMD EPYC, Intel Xeon).", "r²SCAN+rVV10 single point of a slab in our DFT code, 6 runs (120 to 184 atoms): 150 to 2,136 s each on 16 vCPUs (AMD EPYC, Intel Xeon).", "r²SCAN+rVV10 relaxation of a slab in our DFT code (64 atoms): 166 s on 16 vCPUs (AMD EPYC).", "r²SCAN+rVV10 single point of a slab in our DFT code (64 atoms): 37 s on 16 vCPUs (AMD EPYC)."]}